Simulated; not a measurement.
{"film": "amorphous In–Zn oxide (In:Zn = 1:1)", "defect": "one F in place of an O", "series": "F atoms in place of O in amorphous In–Zn oxide (In:Zn = 1:1), from site to site", "method": "Plane-wave PAW DFT in our DFT code, at the one k-point (¼, ¼, ¼) and at the film's own fixed lattice. r²SCAN found the structures, with the middle of a smooth cutoff at 330 eV in the searches and then at 540 eV. HSE06, DD-PBE0 and HISS are single points at those structures, at 510 eV. DD-PBE0 has 1/ε∞ = 0.248 of exact exchange, by the film's calculated ε∞, and HISS is a double range-separated hybrid. An even number of electrons was relaxed without spin, and then tested for a lower magnetic state in r²SCAN, but not in the hybrids. \"HSE06, relaxed\" is no single point, but has each structure converged again in HSE06. At each charge DFT relaxed starting structures about the site. Where a first round of those gave a form of the wanted sort, with an even number of electrons, a learned potential proposed more. The lowest form of that sort was taken, which needn't be the lowest in the cell. Where hops were searched, it then settled, step by step, into any lower minimum that it reaches with its charge kept, either over less than 0.2 eV or, if that minimum is no hop away, by a way no higher than its lowest hop. The film wasn't annealed about it. At +1 it's the ion F⁻ at the chosen O's site, or within 2.5 Å of it. At −1, r²SCAN searched for a form that traps two further electrons on metals, of which one lies within 4.2 Å of that site or of the ion. Where there is none, or the level (+1/−1) lies over the conduction edge, it's a shallow donor as far as this search shows, and any such trap is at most metastable. Its starts had the ion at or beside its site, so that form and level are for an ion that has had no time to diffuse away. Parting into a neutral vacancy and a distant ion is often lower, and is estimated apart, where both were calculated. That adds the vacancy's formation energy to that of the added ion that is its cell's lowest in r²SCAN, with no interaction or barrier. Charge 0 wasn't searched, since all three traps of one electron that we tested gave it to the band in a larger cell. A hop moves the defect by over 1.5 Å, or changes which anions are bonded to each other. It keeps its charge all the way, and in r²SCAN has a barrier back of at least 0.15 eV. Ways on which the charge leaves for a band weren't aimed at, and don't count. A move of under 2.5 Å counts only if the ion both loses a metal and gains one. Changing places with an O was hardly searched. A hop may only cross the void that it's in, and leaving that can take several times as much, so the lowest doesn't show how mobile it is. Its hops were aimed at places between the film's atoms. Most leave its own site vacant, though an O may move in. Those by way of a second vacancy, which may be far lower, weren't searched. A hop's barrier is r²SCAN's highest saddle over the start, with no zero-point energy or correction for images. Where it has several, those within 0.1 eV of that one were tested too, and some lower ones, as where its prefactor is large. Its rate adds the waiting time over any of them that lengthens the wait by a quarter or more in some method. An untested one may still be the slowest. A rate is along that one way, and counts no time in any minimum but the start. A hop's end may fall further. A single hop may be undone, so these aren't the activation energies of diffusion. Climbing-image nudged elastic bands (NEBs) ran towards the likeliest neighbouring minima. A saddle was sought at each hump, and any that converged was relaxed down both sides, until saddles, or NEBs with no hump, joined the two ends, or a few rounds had run. The lowest hops found are given, with each sort of end in turn. Rates are from harmonic transition-state theory with quantum modes and no thermal expansion, times Skodje and Truhlar's tunnelling factor for a parabolic barrier. A prefactor is one saddle's rate divided by exp(−barrier/kT), so it includes the zero-point energy, which the barrier leaves out. Every method's rate has r²SCAN's prefactor, in which any other mode within 15 cm⁻¹ of zero counts as 15. The modes are the whole cell's, at the lower cutoff. Structures and charges are r²SCAN's. A way that was still unjoined after a few rounds of NEBs was dropped, unless those put it under every joined hop, in which case more were run. In, Ga and Zn count as bonded to O, F or N within 2.65, 2.35 and 2.5 Å, and to Cl within 0.35 more. Two anions are bonded within 2.1 Å, or 2.3 with Cl. A metal's count of O leaves out an added O₂. Its bond to O is broken or made if it passes that length by 0.15 Å on both sides.", "film's_making": "The film is modelled by 7 cubic, periodic and stoichiometric cells of 162 atoms, with no surface and no hydrogen of their own. A learned potential cooled each from a melt, at 10 K/ps from 1,900 to 700 K, at no pressure. 5 more of this film's cells were dropped for beginning to crystallise. r²SCAN relaxed the cells to zero pressure, though a cube keeps a shear stress of about 1 GPa, and aged them: it put a vacancy (neutral, and +2) or a proton at each O, or a hydride beside each metal atom, relaxed, undid that and relaxed again, and kept any form that was over 0.04 eV lower with no O–O or metal–metal bond. A wider search can still find lower ones. A sputtered or ALD film isn't made so, and its structure may differ.", "known_errors": "At 14 sites of seven such defects in two compositions, r²SCAN's search was repeated with about twice the starts and paths. Two, of F and Cl in an O's place, found lower starts and hadn't ended. Of the others' 14 lowest barriers, eight stayed within 0.05 eV, and six fell, by 3 to 23%, so a lower hop is often missed. Converged again in cells four times as large, in r²SCAN at the lower cutoff, 13 barriers moved by 0.06 eV (root mean square; 4% of their mean), and one of them by about 20%. Another, which moves 26 atoms, didn't converge there. At the same structures, 94 r²SCAN barriers, none of them O₂'s, differed in VASP by 0.05 eV (root mean square; 4% of their mean), and the oxide ion's by 9%. Against the RPA at the same structures, 131 barriers of F, Cl, N₂ and the oxide ion differed by 8% in r²SCAN, 4% in HSE06, 5% in DD-PBE0 and 14% in HISS (root mean squares, over their mean of 1.3 eV). These defects' prefactors weren't tested, and nor was the harmonic approximation.", "lab_check": "We know of no measured barrier or rate that is surely this defect's, so these values are unchecked.", "cell": {"atoms": "In36 Zn36 O90", "side_Å": 12.81, "film's_density_g/cm³": 6.32}, "site": "cell 7, site 131 (In3Zn), an O that was chosen at random, apart from its cell's others", "charges": [{"charge": "+1", "start": {"it_is": "a fluoride ion", "its_anions": [{"atom": "F", "its_metals_(and_how_many_O_each_has)": "Zn at 2.07 Å (3 O), In at 2.17 Å (5 O), In at 2.26 Å (5 O)", "Bader_charge_e": -0.81}]}, "search": "18 relaxations at neighbouring places, 13 NEBs and 15 saddles, some of which may be the same", "hops": [{"hop": "F changes places with an O", "its_move_Å": 2.78, "its_metals": {"kept": "InZn", "lost": "In", "gained": "none"}, "from_its_site_at_the_start_and_the_end_Å": [0.3, 2.9], "an_O_ends_within_1_Å_of_where_it_was": true, "saddles_on_the_way": 1, "film's_change": {"furthest_move": "O by 2.82 Å", "move_over_0.5_Å": "1 O, 1 F and 1 Zn", "bonds_broken": "1 In–O and 1 Zn–O", "bonds_made": "2 In–O and 1 Zn–O"}, "saddle": {"its_unstable_mode_moves_most": "O", "its_anions": [{"atom": "F", "its_metals_(and_how_many_O_each_has)": "Zn at 2.06 Å (3 O), In at 2.21 Å (5 O), In at 2.30 Å (5 O), In at 2.50 Å (4 O)", "Bader_charge_e": -0.81}], "moving_O's_metals": "Zn at 1.90 Å (3 O), In at 2.00 Å (4 O), In at 2.27 Å (6 O), In at 2.62 Å (6 O)", "atoms_within_3.5_Å_of_the_moving_O_xyz": "O 0.00 0.00 0.00; Zn 0.05 1.80 0.59; In 0.48 -0.49 -1.87; In -1.80 -0.82 1.10; F 2.01 1.41 0.08; O -1.14 -2.22 -0.35; O -1.56 1.36 1.53; In 0.78 -2.45 0.55; O -0.28 -1.71 2.29; In 2.47 0.29 1.93; O 1.45 -2.37 -1.53; O 2.62 -1.76 1.35; O 2.07 0.53 -2.76", "imaginary_wavenumber_cm⁻¹": 62}, "end": {"it_is": "a fluoride ion", "its_anions": [{"atom": "F", "its_metals_(and_how_many_O_each_has)": "Zn at 2.06 Å (3 O), In at 2.22 Å (5 O)", "Bader_charge_e": -0.81}]}, "end_over_the_start_eV": {"r²SCAN": -0.8, "HSE06": -0.84, "DD-PBE0": -0.84, "HISS": -0.87, "HSE06, relaxed": -0.86}, "barrier_eV": {"r²SCAN": 1.56, "HSE06": 1.5, "DD-PBE0": 1.51, "HISS": 1.5, "HSE06, relaxed": 1.51}, "barrier's_range_across_methods": {"eV": 0.06, "percent_of_their_mean": 4}, "zero-point_change_eV": 0.02, "rates": {"100 °C": {"prefactor_THz": 3.2, "log10_of_the_rate_per_second": {"r²SCAN": -8.6, "HSE06": -7.8, "DD-PBE0": -7.8, "HISS": -7.8, "HSE06, relaxed": -7.9}, "range_in_decades": 0.9}, "250 °C": {"prefactor_THz": 3.7, "log10_of_the_rate_per_second": {"r²SCAN": -2.5, "HSE06": -1.9, "DD-PBE0": -1.9, "HISS": -1.9, "HSE06, relaxed": -2.0}, "range_in_decades": 0.6}, "400 °C": {"prefactor_THz": 4.0, "log10_of_the_rate_per_second": {"r²SCAN": 0.9, "HSE06": 1.3, "DD-PBE0": 1.3, "HISS": 1.4, "HSE06, relaxed": 1.3}, "range_in_decades": 0.5}}}], "barriers_of_the_other_hops_that_were_found,_in_r²SCAN_at_the_lower_cutoff_eV": [2.39, 2.58, 3.11], "notes": ["r²SCAN's search also met a minimum 0.80 eV under the start, with the defect 2.8 Å away and 3 of the atoms moved by over 0.5 Å."]}], "note_on_the_runs": "A run of rough relaxations has up to four, with the time of all and the steps of the longest.", "run_times": ["rough r²SCAN relaxations of a search, in our DFT code, 5 runs (162 atoms): 316 to 1,139 s each on 4 vCPUs (AMD EPYC, Intel Xeon).", "rough r²SCAN bands, with their saddles and descents, in our DFT code, 13 runs (162 atoms): 490 to 4,253 s each on 4 vCPUs (AMD EPYC, Intel Xeon).", "r²SCAN saddle search and single point, in our DFT code (162 atoms): 243 s on 8 vCPUs (AMD EPYC).", "single points in HSE06, DD-PBE0, HISS, with the search for lower states, in our DFT code, 2 runs (162 atoms): 47 to 53 s each on one H100.", "HSE06 saddle search and single point, in our DFT code (162 atoms): 42 s on one H100.", "r²SCAN relaxation and single point, in our DFT code (162 atoms): 189 s on 8 vCPUs (AMD EPYC).", "HSE06 relaxation and single point, in our DFT code (162 atoms): 35 s on one H100.", "the whole cell's rough r²SCAN force constants, by finite differences, in our DFT code, 2 runs (162 atoms): 190 to 203 s each on one H100."]}